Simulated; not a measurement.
{"material": "R-3m RbLaO₂(10-14) on F-43m SiC(110)", "family": "junctions of semiconductors and insulators", "design": {"substrate": "SiC", "film": "RbLaO2", "fit": 1}, "method": "One abrupt interface between two stoichiometric slabs in vacuum, at 0 K, with the film strained to the substrate. Indices are on the axes of each space group's standard setting. Each crystal was relaxed beforehand in r²SCAN+rVV10 in VASP. The learned potential PET-MAD ranked its faces and endings, and with D3 chose the arrangement, and but for magnetic metals and some other magnets set the film's thinning and inner displacements and each slab's far face, which DFT holds as they are. r²SCAN+rVV10 in our DFT code (PAW, 480 eV, dipole correction) relaxed up to 6 Å on each side of the interface, and the same atoms of each slab alone, for up to three pairs of endings. The values are those of the pair with the highest work of separation less the cost of its two cuts, which is the potential's less what the bare slabs gain in DFT. Band edges are those of the unstrained bulk crystals in HSE06, plus any spin–orbit shift from r²SCAN in VASP, lined up by the atoms' potentials in each slab's middle, and followed to the interface along any field there.", "check_against_measurements": {"summary": "The valence offsets were compared with published measurements on 103 pairs, whatever face was measured, and the conduction offsets on 40, many of them derived from measured gaps. They were 0.91 and 0.93 eV off (root mean square). Half of the valence offsets were within 0.38 eV, but 19 missed by over 1 eV, and the worst by 3.9 eV. Sorted afterwards, those with a face that is said to be made neutral by a partly filled plane, or with a warning of a field, did no better than predicting no change, and those with a gap of over 6 eV were about 1.2 eV off. The work and the dipole are unchecked. About a fifth of the library was added after this comparison: most of its magnets, ordered alloys and semimetals, every crystal of over 24 atoms, and those with Pr, Nd or a noble gas.", "properties": {"valence offset": {"bar": "missed, with a mean error in a change of 0.92 eV, against a bar of 0.35 and 1.76 for predicting no change", "least_change_taken_as_resolved": "0.95 eV"}, "conduction offset": {"bar": "missed, with a mean error in a change of 0.70 eV, against a bar of 0.35 and 1.42 for predicting no change", "least_change_taken_as_resolved": "0.95 eV"}}}, "known_limit": "Our DFT code often warns that a k-mesh, which is shifted off Γ, lacks the crystal's symmetry. For 107 bulk crystals with that warning, the HSE06 gaps were within 0.1 eV of VASP's. Its effect on the slabs is untested.", "warnings": ["Nothing tests whether the two crystals would react, or whether this interface could be grown. Other faces, endings or oxygen contents can give very different values."], "caution": "Some of these results are doubtful; see the notes after them.", "substrate": {"formula": "SiC", "space_group": "F-43m", "lattice_lengths_A": [4.35, 4.35, 4.35], "face": "(110)", "cells_in_the_ending": 1, "outer_planes_before_relaxing": "SiC, SiC at 1.5 Å", "hse06_gap_eV": 2.22, "r2scan_rvv10_gap_without_spin_orbit_coupling_eV": 1.68, "spin_orbit_coupling_included": false, "bare_ionisation_energy_eV": 6.72, "bare_electron_affinity_eV": 4.49}, "film": {"formula": "RbLaO2", "space_group": "R-3m", "lattice_lengths_A": [3.722, 3.722, 19.47], "face": "(10-14)", "cells_in_the_ending": 1, "outer_planes_before_relaxing": "RbLaO, O at 0.5 Å, RbLaO at 2.8 Å", "note": "The lattice lengths are the unstrained crystal's, and the bare levels the strained film's.", "hse06_gap_eV": 4.75, "r2scan_rvv10_gap_without_spin_orbit_coupling_eV": 3.78, "spin_orbit_coupling_included": true, "bare_ionisation_energy_eV": 3.94, "bare_electron_affinity_eV": -0.81}, "fit": "3 cells of RbLaO₂(10-14) on 6 of SiC(110), with [20-2-1] along [1-1-1], in 80.3 Å² and 228 atoms; the film is strained by −3.2% and −4.6% in the plane and +3.5% along its normal", "values": {"valence_offset_eV": 0.24, "conduction_offset_eV": 2.76, "work_of_separation_J_per_m2": 1.1, "shortest_distance_across_A": 1.63, "interface_dipole_eV": -2.54, "alignment": "staggered (type II), with the lower conduction edge in SiC and the higher valence edge in RbLaO₂"}, "standard_errors": {}, "definitions": {"valence_offset_eV": "The film's valence edge less the substrate's.", "conduction_offset_eV": "The film's conduction edge less the substrate's.", "work_of_separation_J_per_m2": "The energy to part the interface into two relaxed slabs, with the film still strained.", "shortest_distance_across_A": "The shortest distance between an atom of the substrate and one of the film.", "interface_dipole_eV": "How far joining raises the film's levels against the substrate's, from where a common vacuum level puts them."}, "search": ["the learned potential PET-MAD, with D3's dispersion, relaxed 32 placings, and has a work of separation of 1.18 J/m² for this one", "SiC ends, before relaxing and in one cell of its face, in SiC, SiC at 1.5 Å", "RbLaO₂ ends, before relaxing and in one cell of its face, in RbLaO, O at 0.5 Å, RbLaO at 2.8 Å"], "other_endings": [], "bonding": "shortest distance across 1.63 Å (O–Si, the film's atom first); contacts within 1.17 times their covalent radii and 0.7 Å of both atoms' shortest: O–Si 1.2 per nm² at 1.63 Å, Rb–C 2.5 per nm² at 3.08–3.12 Å, La–C 2.5 per nm² at 3.17–3.31 Å, Rb–Si 3.7 per nm² at 3.26–3.73 Å, La–Si 3.7 per nm² at 3.51–3.70 Å", "structure": {"cell_A": [[6.152, 4.35, 0.0], [-6.152, 8.701, 0.0], [0.0, 0.0, 50.4]], "symbols": "Si C Si C Si C Si C Si C Si C Si C Si C Si C Si C Si C Si C Si C Si C Si C Si C Si C Si C Si C Si C Si C Si C Si C Si C Si C Si C Si C Si C Si C Si C Si C Si C Si C Si C Si C Si C Si C Si C Si C Si C Si C Si C Si C Si C Si C Si C Si C Si C Si C Si C Si C Si C Si C Si C Si C Si C Si C Si C Si C Si C Si C Si C Si C Si C Si C Si C Si C Si C Si C Si C Si C Si C O Rb La O O Rb La O O Rb La O O Rb La O O Rb La O O Rb La O O Rb La O O Rb La O O Rb La O O Rb La O O Rb La O O Rb La O O Rb La O O Rb La O O Rb La O O Rb La O O Rb La O O Rb La O O Rb La O O Rb La O O Rb La O", "substrate_atoms": 144, "positions_from_the_learned_potential_A": [[-1.54, 6.3, 6.97], [-3.08, 5.48, 6.74], [-3.08, 4.35, 8.21], [-1.54, 7.64, 8.24], [-1.54, 6.52, 9.81], [-3.08, 5.43, 9.79], [-3.08, 4.35, 11.33], [-1.54, 7.62, 11.33], [-1.54, 6.53, 12.87], [-3.08, 5.44, 12.87], [3.08, 8.7, 14.41], [-1.54, 7.61, 14.41], [-1.54, 6.53, 15.94], [-3.08, 5.44, 15.94], [3.08, 8.7, 17.48], [-1.54, 7.61, 17.48], [-1.54, 6.54, 19.02], [-3.07, 5.45, 19.01], [-3.07, 4.35, 20.51], [-1.54, 7.61, 20.57], [-1.54, 6.55, 22.14], [-3.07, 5.46, 22.08], [3.08, 8.46, 23.29], [-1.53, 7.63, 23.64], [-1.54, 10.65, 6.97], [-3.08, 9.83, 6.74], [-3.08, 8.7, 8.21], [4.61, 3.29, 8.24], [-1.54, 10.87, 9.81], [-3.08, 9.79, 9.79], [-3.08, 8.7, 11.33], [4.61, 3.27, 11.33], [-1.54, 10.88, 12.87], [-3.08, 9.79, 12.87], [-3.08, 8.7, 14.41], [-1.54, 11.96, 14.41], [-1.54, 10.88, 15.94], [-3.08, 9.79, 15.94], [-3.08, 8.7, 17.48], [-1.54, 11.96, 17.48], [-1.54, 10.87, 19.02], [-3.08, 9.78, 19.04], [-3.08, 8.71, 20.6], [-1.54, 11.95, 20.58], [-1.57, 10.85, 22.16], [-3.09, 9.77, 22.2], [-3.1, 8.6, 23.78], [4.59, 3.31, 23.68], [1.53, 1.95, 6.97], [-0.0, 1.13, 6.74], [-0.0, 0.0, 8.21], [1.54, 3.29, 8.24], [1.54, 2.17, 9.81], [-0.0, 1.08, 9.79], [-0.0, 0.0, 11.33], [1.54, 3.27, 11.33], [1.54, 2.18, 12.87], [-0.0, 1.09, 12.87], [0.0, 13.05, 14.41], [1.54, 3.26, 14.41], [1.54, 2.18, 15.94], [0.0, 1.09, 15.94], [-0.0, 13.05, 17.48], [1.54, 3.26, 17.48], [1.54, 2.17, 19.02], [-0.0, 1.09, 19.01], [0.0, 13.04, 20.52], [1.54, 3.26, 20.58], [1.56, 2.17, 22.15], [0.0, 1.11, 22.1], [0.0, 12.77, 23.29], [1.56, 3.34, 23.67], [1.53, 6.3, 6.97], [-0.0, 5.48, 6.74], [-0.0, 4.35, 8.21], [1.54, 7.64, 8.24], [1.54, 6.52, 9.81], [-0.0, 5.43, 9.79], [-0.0, 4.35, 11.33], [1.54, 7.62, 11.33], [1.54, 6.53, 12.87], [-0.0, 5.44, 12.87], [0.0, 4.35, 14.41], [1.54, 7.61, 14.41], [1.54, 6.53, 15.94], [0.0, 5.44, 15.94], [0.0, 4.35, 17.48], [1.54, 7.61, 17.48], [1.54, 6.53, 19.01], [0.0, 5.45, 19.01], [0.0, 4.35, 20.52], [1.54, 7.62, 20.55], [1.54, 6.53, 22.1], [-0.0, 5.47, 22.09], [0.0, 4.14, 23.34], [1.55, 7.62, 23.65], [1.53, 10.65, 6.97], [-0.0, 9.83, 6.74], [-0.0, 8.7, 8.21], [-4.62, 7.64, 8.24], [1.54, 10.87, 9.81], [-0.0, 9.79, 9.79], [-0.0, 8.7, 11.33], [-4.62, 7.62, 11.33], [1.54, 10.88, 12.87], [-0.0, 9.79, 12.87], [0.0, 8.7, 14.41], [-4.61, 7.61, 14.41], [1.54, 10.88, 15.94], [0.0, 9.79, 15.94], [-0.0, 8.7, 17.48], [-4.61, 7.61, 17.48], [-4.61, 6.53, 19.02], [0.0, 9.8, 19.01], [-0.01, 8.71, 20.52], [-4.61, 7.61, 20.56], [-4.62, 6.53, 22.12], [-0.0, 9.81, 22.09], [-0.01, 8.45, 23.32], [-4.63, 7.6, 23.61], [4.61, 6.3, 6.97], [3.07, 5.48, 6.74], [3.08, 4.35, 8.21], [-1.54, 3.29, 8.24], [4.61, 6.52, 9.81], [3.07, 5.43, 9.79], [3.08, 4.35, 11.33], [-1.54, 3.27, 11.33], [4.61, 6.53, 12.87], [3.08, 5.44, 12.87], [3.08, 4.35, 14.41], [-1.54, 3.26, 14.41], [4.61, 6.53, 15.94], [3.08, 5.44, 15.94], [3.08, 4.35, 17.48], [-1.54, 3.26, 17.48], [-1.54, 2.18, 19.01], [3.08, 5.44, 19.01], [3.08, 4.34, 20.52], [-1.53, 3.26, 20.55], [-1.52, 2.18, 22.1], [3.08, 5.49, 22.07], [3.08, 4.17, 23.31], [-1.53, 3.29, 23.61], [-2.76, 4.92, 43.35], [-1.99, 7.64, 43.66], [1.15, 9.86, 43.2], [0.82, 7.45, 42.98], [0.98, 9.74, 40.85], [-2.35, 5.21, 40.51], [0.68, 7.35, 40.56], [0.44, 5.01, 40.19], [0.65, 7.34, 38.03], [1.4, 10.04, 37.73], [-1.67, 7.86, 37.73], [-1.94, 5.49, 37.43], [-1.78, 7.79, 35.25], [1.02, 7.6, 34.95], [-2.05, 5.42, 34.95], [3.83, 7.39, 34.65], [-2.16, 5.35, 32.46], [-1.41, 8.05, 32.17], [1.67, 10.22, 32.17], [1.4, 7.85, 31.87], [1.65, 10.21, 29.76], [-1.7, 5.64, 29.41], [1.36, 7.84, 29.36], [1.14, 5.5, 29.03], [1.22, 7.8, 27.0], [-2.04, 3.24, 26.55], [0.98, 5.38, 26.6], [-1.25, 5.98, 26.74], [-4.81, 7.82, 43.35], [2.11, 1.84, 43.66], [5.25, 4.06, 43.2], [-1.24, 10.35, 42.98], [5.08, 3.94, 40.85], [-4.4, 8.11, 40.51], [-1.37, 10.25, 40.56], [-1.61, 7.91, 40.19], [-1.4, 10.24, 38.03], [5.51, 4.24, 37.73], [2.43, 2.06, 37.73], [-3.99, 8.39, 37.43], [2.32, 1.99, 35.25], [-1.03, 10.5, 34.95], [-4.1, 8.32, 34.95], [1.78, 10.29, 34.65], [-4.21, 8.25, 32.46], [2.69, 2.25, 32.17], [5.77, 4.42, 32.17], [-0.65, 10.75, 31.87], [5.75, 4.41, 29.73], [-3.79, 8.55, 29.38], [-0.69, 10.73, 29.31], [-1.02, 8.36, 29.01], [-0.75, 10.63, 26.97], [-4.14, 6.05, 26.16], [-1.0, 8.24, 26.57], [-3.11, 9.2, 25.31], [-0.71, 2.02, 43.35], [0.06, 4.74, 43.66], [3.2, 6.96, 43.2], [2.87, 4.55, 42.98], [3.03, 6.84, 40.85], [-0.3, 2.31, 40.51], [2.73, 4.45, 40.56], [2.49, 2.11, 40.19], [2.7, 4.44, 38.03], [3.46, 7.14, 37.73], [0.38, 4.96, 37.73], [0.11, 2.59, 37.43], [0.27, 4.89, 35.25], [3.07, 4.7, 34.95], [0.0, 2.52, 34.95], [5.88, 4.49, 34.65], [-0.11, 2.45, 32.46], [0.64, 5.15, 32.17], [3.72, 7.32, 32.17], [3.45, 4.95, 31.87], [3.67, 7.28, 29.74], [0.38, 2.78, 29.42], [3.43, 4.92, 29.34], [3.2, 2.56, 28.97], [3.38, 4.93, 26.91], [0.06, 0.45, 26.42], [3.16, 2.67, 26.4], [0.91, 3.1, 26.81]], "relaxed_positions_A": [[-1.54, 6.3, 6.97], [-3.08, 5.48, 6.74], [-3.08, 4.35, 8.21], [-1.54, 7.64, 8.24], [-1.54, 6.52, 9.81], [-3.08, 5.43, 9.79], [-3.08, 4.35, 11.33], [-1.54, 7.62, 11.33], [-1.54, 6.53, 12.87], [-3.08, 5.44, 12.87], [3.08, 8.7, 14.41], [-1.54, 7.61, 14.41], [-1.54, 6.53, 15.94], [-3.08, 5.44, 15.94], [3.08, 8.7, 17.48], [-1.54, 7.61, 17.48], [-1.54, 6.54, 19.03], [-3.07, 5.44, 19.01], [-3.07, 4.35, 20.53], [-1.54, 7.61, 20.57], [-1.54, 6.55, 22.17], [-3.07, 5.47, 22.09], [3.08, 8.49, 23.33], [-1.53, 7.63, 23.65], [-1.54, 10.65, 6.97], [-3.08, 9.83, 6.74], [-3.08, 8.7, 8.21], [4.61, 3.29, 8.24], [-1.54, 10.87, 9.81], [-3.08, 9.79, 9.79], [-3.08, 8.7, 11.33], [4.61, 3.27, 11.33], [-1.54, 10.88, 12.87], [-3.08, 9.79, 12.87], [-3.08, 8.7, 14.41], [-1.54, 11.96, 14.41], [-1.54, 10.88, 15.94], [-3.08, 9.79, 15.94], [-3.08, 8.7, 17.48], [-1.54, 11.96, 17.48], [-1.54, 10.88, 19.03], [-3.07, 9.78, 19.04], [-3.08, 8.71, 20.61], [-1.54, 11.95, 20.58], [-1.56, 10.85, 22.18], [-3.08, 9.78, 22.2], [-3.09, 8.61, 23.78], [4.6, 3.31, 23.66], [1.53, 1.95, 6.97], [-0.0, 1.13, 6.74], [-0.0, 0.0, 8.21], [1.54, 3.29, 8.24], [1.54, 2.17, 9.81], [-0.0, 1.08, 9.79], [-0.0, 0.0, 11.33], [1.54, 3.27, 11.33], [1.54, 2.18, 12.87], [0.0, 1.09, 12.87], [0.0, 13.05, 14.41], [1.54, 3.26, 14.41], [1.54, 2.18, 15.94], [0.0, 1.09, 15.94], [0.0, 13.05, 17.48], [1.54, 3.26, 17.48], [1.54, 2.17, 19.03], [-0.0, 1.09, 19.02], [0.01, 13.04, 20.54], [1.54, 3.25, 20.57], [1.57, 2.16, 22.17], [0.01, 1.11, 22.11], [0.01, 12.8, 23.35], [1.55, 3.34, 23.65], [1.53, 6.3, 6.97], [-0.0, 5.48, 6.74], [-0.0, 4.35, 8.21], [1.54, 7.64, 8.24], [1.54, 6.52, 9.81], [-0.0, 5.43, 9.79], [-0.0, 4.35, 11.33], [1.54, 7.62, 11.33], [1.54, 6.53, 12.87], [0.0, 5.44, 12.87], [0.0, 4.35, 14.41], [1.54, 7.61, 14.41], [1.54, 6.53, 15.94], [0.0, 5.44, 15.94], [0.0, 4.35, 17.48], [1.54, 7.61, 17.48], [1.54, 6.53, 19.02], [0.0, 5.44, 19.02], [0.01, 4.34, 20.54], [1.54, 7.61, 20.56], [1.54, 6.53, 22.13], [0.0, 5.47, 22.09], [0.0, 4.15, 23.37], [1.56, 7.63, 23.64], [1.53, 10.65, 6.97], [-0.0, 9.83, 6.74], [-0.0, 8.7, 8.21], [-4.62, 7.64, 8.24], [1.54, 10.87, 9.81], [-0.0, 9.79, 9.79], [-0.0, 8.7, 11.33], [-4.62, 7.62, 11.33], [1.54, 10.88, 12.87], [0.0, 9.79, 12.87], [0.0, 8.7, 14.41], [-4.61, 7.61, 14.41], [1.54, 10.88, 15.94], [0.0, 9.79, 15.94], [0.0, 8.7, 17.48], [-4.61, 7.61, 17.48], [-4.61, 6.54, 19.03], [0.0, 9.79, 19.02], [-0.01, 8.7, 20.54], [-4.61, 7.61, 20.56], [-4.62, 6.54, 22.15], [-0.0, 9.81, 22.1], [-0.01, 8.47, 23.36], [-4.63, 7.6, 23.63], [4.61, 6.3, 6.97], [3.07, 5.48, 6.74], [3.08, 4.35, 8.21], [-1.54, 3.29, 8.24], [4.61, 6.52, 9.81], [3.07, 5.43, 9.79], [3.08, 4.35, 11.33], [-1.54, 3.27, 11.33], [4.61, 6.53, 12.87], [3.08, 5.44, 12.87], [3.08, 4.35, 14.41], [-1.54, 3.26, 14.41], [4.61, 6.53, 15.94], [3.08, 5.44, 15.94], [3.08, 4.35, 17.48], [-1.54, 3.26, 17.48], [-1.54, 2.18, 19.02], [3.08, 5.44, 19.02], [3.08, 4.34, 20.54], [-1.53, 3.26, 20.56], [-1.52, 2.18, 22.13], [3.08, 5.48, 22.09], [3.09, 4.19, 23.37], [-1.53, 3.29, 23.62], [-2.75, 4.98, 43.43], [-1.98, 7.7, 43.75], [1.16, 9.92, 43.29], [0.82, 7.51, 43.07], [0.99, 9.8, 40.93], [-2.34, 5.27, 40.6], [0.69, 7.41, 40.65], [0.45, 5.07, 40.28], [0.66, 7.4, 38.11], [1.41, 10.1, 37.82], [-1.66, 7.92, 37.82], [-1.93, 5.55, 37.52], [-1.77, 7.85, 35.33], [1.03, 7.66, 35.03], [-2.04, 5.48, 35.04], [3.84, 7.45, 34.74], [-2.15, 5.41, 32.55], [-1.4, 8.11, 32.25], [1.68, 10.28, 32.25], [1.41, 7.91, 31.95], [1.62, 10.25, 29.79], [-1.72, 5.67, 29.53], [1.34, 7.89, 29.46], [1.1, 5.52, 29.1], [1.14, 7.84, 27.06], [-2.11, 3.25, 26.64], [0.91, 5.4, 26.73], [-1.34, 6.0, 26.83], [-4.8, 7.88, 43.43], [2.12, 1.9, 43.75], [5.26, 4.12, 43.29], [-1.23, 10.41, 43.07], [5.09, 4.0, 40.93], [-4.39, 8.17, 40.6], [-1.36, 10.31, 40.65], [-1.6, 7.97, 40.28], [-1.39, 10.3, 38.11], [5.51, 4.3, 37.82], [2.44, 2.12, 37.82], [-3.98, 8.45, 37.52], [2.33, 2.05, 35.33], [-1.02, 10.56, 35.03], [-4.09, 8.38, 35.04], [1.79, 10.35, 34.74], [-4.2, 8.31, 32.55], [2.7, 2.31, 32.25], [5.78, 4.48, 32.25], [-0.64, 10.81, 31.95], [5.72, 4.45, 29.75], [-3.81, 8.6, 29.57], [-0.71, 10.77, 29.41], [-1.05, 8.4, 29.1], [-0.79, 10.66, 27.05], [-4.18, 6.08, 26.32], [-1.07, 8.27, 26.72], [-3.12, 9.23, 25.29], [-0.7, 2.08, 43.43], [0.07, 4.8, 43.75], [3.21, 7.02, 43.29], [2.87, 4.61, 43.07], [3.04, 6.9, 40.93], [-0.29, 2.37, 40.6], [2.74, 4.51, 40.65], [2.5, 2.17, 40.28], [2.71, 4.5, 38.11], [3.46, 7.2, 37.82], [0.39, 5.02, 37.82], [0.12, 2.65, 37.52], [0.28, 4.95, 35.33], [3.08, 4.76, 35.03], [0.01, 2.58, 35.04], [5.89, 4.55, 34.74], [-0.1, 2.51, 32.55], [0.65, 5.21, 32.25], [3.73, 7.38, 32.25], [3.46, 5.01, 31.95], [3.63, 7.3, 29.78], [0.36, 2.82, 29.53], [3.41, 4.96, 29.43], [3.15, 2.59, 29.0], [3.32, 4.93, 26.92], [-0.01, 0.46, 26.53], [3.1, 2.67, 26.53], [0.84, 3.1, 26.88]], "largest_force_eV_per_A": 0.035}, "notes_on_the_results": {"warnings": ["Alone, the slab of SiC has states deep in its gap, as a face that isn't fully reconstructed does. Its bare levels, the dipole and the work may therefore be far from a real surface's.", "In the slab of RbLaO₂, the elements' potentials have shifted from the bulk's by amounts that differ by 0.26 eV, and their mean places its edges.", "The joined cell has rearranged, moving an atom of O in RbLaO₂ by 1.2 Å, and another search could end elsewhere."]}, "run_times": ["structure search with the learned potential PET-MAD and D3 (228 atoms): 446 s on 16 vCPUs (Intel Xeon).", "r²SCAN+rVV10 potentials and edges of a bulk crystal in our DFT code, 2 runs (2 to 4 atoms): 6 to 8 s each on 16 vCPUs (AMD EPYC, Intel Xeon).", "HSE06 band edges of a bulk crystal in our DFT code, 2 runs (2 to 4 atoms): 8 s each on 16 vCPUs (AMD EPYC, Intel Xeon).", "r²SCAN+rVV10 relaxation of a slab in our DFT code, 3 runs (84 to 228 atoms): 55 to 677 s each on 16 vCPUs (AMD EPYC, Intel Xeon).", "r²SCAN+rVV10 single point of a slab in our DFT code, 3 runs (84 to 228 atoms): 39 to 194 s each on 16 vCPUs (AMD EPYC, Intel Xeon)."]}